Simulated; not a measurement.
{"formula": "Bi2CrSe4", "space_group": "C2/m", "property": "magnetic ground state among collinear orders", "method": {"name": "r²SCAN+rVV10", "program": "dft", "known_error": "On metals of V to Ni other than oxides and halides in our tests, it told rightly whether a magnet has a net moment or is an antiferromagnet in 82 of 96, made strong magnets' net moments 14% too large on average, and gave moments to 13 of 22 that have no magnetic order. Its competing phases and elements may have used any of our builds. Put on one zero, their energies agreed within 0.13 meV per atom in nine of ten, but about one magnetic run in fifty ended in another state."}, "notes": ["The moments are spins alone, and a site's is that within a sphere whose radius is about 0.4 of its atom's shortest bond.", "A label such as Bi1 counts that element's sites, in the structure's order.", "The values with spin–orbit coupling rest on a further run, with no atom moved and the spins started along c. All the others leave it out.", "The polarisation is averaged over about 0.1 eV.", "Without a U, r²SCAN+rVV10 can turn an insulating sulfide or selenide with moments into a metal, as r²SCAN did GaV₄S₈ in our tests, though most such metals had no gap in HSE06 either.", "r²SCAN+rVV10 can give a metal moments that are too large, or that the real one lacks, and can choose the wrong order."], "caution": "Some of these results are doubtful; see the notes after them.", "values": {"magnetic_order": "ferromagnetic", "kind_of_order_is_decided_in_this_method": true, "net_moment_μB_per_formula_unit": 4.0, "magnetisation_T": 0.26, "site_moments_μB": {"Bi1": 0.05, "Bi2": 0.06, "Cr1": 3.47, "Cr2": 3.46, "Se1": -0.04, "Se2": -0.03, "Se3": -0.04, "Se4": -0.04}, "spin_polarisation_at_fermi_level_percent": 100, "whole_band_gap_of_the_insulating_spin_eV": 1.48, "with_spin_orbit": {"sizes_of_spin_moments_μB": {"Cr": 3.42}, "net_spin_moment_μB_per_formula_unit": 3.87}, "without_it_on_the_same_k_points": {"sizes_of_spin_moments_μB": {"Cr": 3.47}, "net_spin_moment_μB_per_formula_unit": 4.0}, "list_of_orders": [{"order": "parallel spins", "energy_meV_per_magnetic_atom": 0}, {"order": "spins opposed in none of the Cr1–Cr1 pairs at 4.07 Å, none of the Cr2–Cr2 pairs at 4.07 Å, none of the Cr1–Cr1 pairs at 6.84 Å and half of the Cr1–Cr2 pairs at 7.55 Å", "energy_meV_per_magnetic_atom": 6.8}, {"order": "spins opposed in none of the Cr1–Cr1 pairs at 4.07 Å, none of the Cr2–Cr2 pairs at 4.07 Å, none of the Cr1–Cr1 pairs at 6.84 Å and all of the Cr1–Cr2 pairs at 7.55 Å", "energy_meV_per_magnetic_atom": 9.3}, {"order": "spins opposed in all of the Cr1–Cr1 pairs at 4.07 Å, none of the Cr2–Cr2 pairs at 4.07 Å, half of the Cr1–Cr1 pairs at 6.84 Å and half of the Cr1–Cr2 pairs at 7.55 Å", "energy_meV_per_magnetic_atom": 30}]}, "structure": {"cell": {"a": 13.061, "b": 4.071, "c": 15.099, "beta": 115.62}, "sites": [["Bi", "4i", 0.2178, 0, 0.3714], ["Bi", "4i", 0.3488, 0, 0.141], ["Cr", "2a", 0, 0, 0], ["Cr", "2c", 0, 0, 0.5], ["Se", "4i", 0.0137, 0, 0.1723], ["Se", "4i", 0.1617, 0, 0.6755], ["Se", "4i", 0.346, 0, 0.9568], ["Se", "4i", 0.4049, 0, 0.5576]], "relaxed_in": "r²SCAN+rVV10", "starting_structure": "a guess, made by putting other elements into another crystal's structure, and relaxing or resizing it with learned potentials"}, "ground_state": {"method": "r²SCAN+rVV10", "program": "dft", "energy_above_hull_meV_per_atom": 59}, "notes_on_the_results": {"notes": ["By their coarse meshes of k-points, the list's energies can be several meV off.", "This is the lowest state found from 14 collinear starts. The list's distances and energies, per Cr, are from rougher runs with fewer k-points, on the structure relaxed from parallel spins. With the full k-points, and relaxed only where that promised a gain, the best other state of short period (spins opposed in none of the Cr1–Cr1 pairs at 4.07 Å, none of Cr2–Cr2 at 4.07 Å, none of Cr1–Cr1 at 6.84 Å and all of Cr1–Cr2 at 7.55 Å) lies 8.6 meV per Cr higher. An order that turns over less often, as with two layers up and two down, or unevenly, as with one spin in four, lies closer to parallel spins, at +6.7 meV per Cr with the full k-points, but isn't counted as the best other state. The list leaves out further states, from +19.6 up.", "It is a half-metal, with its gap in the minority spin.", "Spin–orbit coupling takes the ground state's density of states at the Fermi level from 0.15 to 0.23 per eV per atom."]}}